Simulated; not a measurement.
{"series": "Ordered monolayers: R = 1H,1H,2H,2H-perfluorodecyl; bare Ti(0001); 3.37 molecules per nm²", "what_changes": "the head", "about": "These values are gathered from the members' own records, and the series may have further members that aren't given here. A pair of members is compared in the methods that have both. The methods disagree on it if two put it in opposite orders, each by more than any stated margin, and it's otherwise too close to tell if one is within that margin. Signs are counted likewise. A percentage is null where the mean size is within the margin. Agreement between methods doesn't show that they're right.", "quantities": [{"quantity": "the energy of the equation, per molecule, in eV", "methods_and_checks": ["Plane-wave PAW DFT in VASP 6.6.1, at 0 K with no vibrations. rev-vdW-DF2 relaxed the structures, and r²SCAN+rVV10, optB88-vdW and BEEF-vdW are single points on those. These calculations missed our marks against measured monolayers, as their changes of work function are off by 69 to 87%, mostly too negative, and their energies are unchecked. A second, harder search of 55 random layers found a packing over 0.1 eV lower for 3 of them, by up to 0.3 eV (16%). It moved their changes of work function, which depend strongly on the packing, by about 0.14 eV (12%) on average, and by up to 1.6 eV."], "members": [{"member": "R–COOH → RCOO* + ½ H₂", "note": "A carboxylate has bent over, and binds through its carbon too, with two single C–O bonds. Its dipole is unlike the upright form's. A run with spin in rev-vdW-DF2, on the relaxations' k-points, kept 2.7 μB a cell, which the values leave out.", "rev-vdW-DF2": -5.61, "r²SCAN+rVV10": -6.29, "optB88-vdW": -6.19, "BEEF-vdW": -5.26}, {"member": "R–NH₂ → RNH₂*", "note": "A run with spin in rev-vdW-DF2, on the relaxations' k-points, kept 2.7 μB a cell, which the values leave out.", "rev-vdW-DF2": -1.81, "r²SCAN+rVV10": -2.1, "optB88-vdW": -2.29, "BEEF-vdW": -1.83}, {"member": "R–PO(OH)₂ → RPO₃H* + ½ H₂", "note": "Another packing fell 1.91 eV a molecule lower in rev-vdW-DF2, as its P–O bond parted, so this layer may not last. A run with spin in rev-vdW-DF2, on the relaxations' k-points, kept 2.6 μB a cell, which the values leave out.", "rev-vdW-DF2": -4.65, "r²SCAN+rVV10": -5.24, "optB88-vdW": -5.26, "BEEF-vdW": -4.36}, {"member": "R–SH → RS* + ½ H₂", "note": "A run with spin in rev-vdW-DF2, on the relaxations' k-points, kept 2.3 μB a cell, which the values leave out.", "rev-vdW-DF2": -3.34, "r²SCAN+rVV10": -3.76, "optB88-vdW": -3.83, "BEEF-vdW": -3.13}], "agreement": {"margin": 0.1, "all methods": {"on_each_member's_sign": {"agree": 4, "disagree": 0}, "on_each_pair's_order": {"agree": 6, "disagree": 0}}, "r²SCAN+rVV10 against rev-vdW-DF2": {"on_each_member's_sign": {"agree": 4, "disagree": 0}, "on_each_pair's_order": {"agree": 6, "disagree": 0}, "mean_difference": -0.495, "mean_absolute_difference_as_percent_of_the_mean_size": 12.8, "mean_absolute_difference_in_changes_between_members_as_percent_of_their_mean_size": 10.5}, "optB88-vdW against rev-vdW-DF2": {"on_each_member's_sign": {"agree": 4, "disagree": 0}, "on_each_pair's_order": {"agree": 6, "disagree": 0}, "mean_difference": -0.54, "mean_absolute_difference_as_percent_of_the_mean_size": 14.0, "mean_absolute_difference_in_changes_between_members_as_percent_of_their_mean_size": 3.8}, "BEEF-vdW against rev-vdW-DF2": {"on_each_member's_sign": {"agree": 4, "disagree": 0}, "on_each_pair's_order": {"agree": 6, "disagree": 0}, "mean_difference": 0.208, "mean_absolute_difference_as_percent_of_the_mean_size": 5.6, "mean_absolute_difference_in_changes_between_members_as_percent_of_their_mean_size": 9.4}}}, {"quantity": "the change of work function, in eV", "methods_and_checks": ["Plane-wave PAW DFT in VASP 6.6.1, at 0 K with no vibrations. rev-vdW-DF2 relaxed the structures, and r²SCAN+rVV10, optB88-vdW and BEEF-vdW are single points on those. These calculations missed our marks against measured monolayers, as their changes of work function are off by 69 to 87%, mostly too negative, and their energies are unchecked. A second, harder search of 55 random layers found a packing over 0.1 eV lower for 3 of them, by up to 0.3 eV (16%). It moved their changes of work function, which depend strongly on the packing, by about 0.14 eV (12%) on average, and by up to 1.6 eV."], "members": [{"member": "R–COOH → RCOO* + ½ H₂", "note": "A carboxylate has bent over, and binds through its carbon too, with two single C–O bonds. Its dipole is unlike the upright form's. A run with spin in rev-vdW-DF2, on the relaxations' k-points, kept 2.7 μB a cell, which the values leave out.", "rev-vdW-DF2": 0.3, "r²SCAN+rVV10": 0.04, "optB88-vdW": 0.37, "BEEF-vdW": 0.44}, {"member": "R–NH₂ → RNH₂*", "note": "A run with spin in rev-vdW-DF2, on the relaxations' k-points, kept 2.7 μB a cell, which the values leave out.", "rev-vdW-DF2": -1.25, "r²SCAN+rVV10": -1.45, "optB88-vdW": -1.25, "BEEF-vdW": -1.13}, {"member": "R–PO(OH)₂ → RPO₃H* + ½ H₂", "note": "Another packing fell 1.91 eV a molecule lower in rev-vdW-DF2, as its P–O bond parted, so this layer may not last. A run with spin in rev-vdW-DF2, on the relaxations' k-points, kept 2.6 μB a cell, which the values leave out.", "rev-vdW-DF2": -1.1, "r²SCAN+rVV10": -1.34, "optB88-vdW": -1.07, "BEEF-vdW": -0.99}, {"member": "R–SH → RS* + ½ H₂", "note": "A run with spin in rev-vdW-DF2, on the relaxations' k-points, kept 2.3 μB a cell, which the values leave out.", "rev-vdW-DF2": -1.46, "r²SCAN+rVV10": -1.73, "optB88-vdW": -1.44, "BEEF-vdW": -1.35}], "agreement": {"margin": 0.3, "all methods": {"on_each_member's_sign": {"agree": 3, "disagree": 0, "too_close_to_tell": 1}, "on_each_pair's_order": {"agree": 4, "disagree": 0, "too_close_to_tell": 2}}, "r²SCAN+rVV10 against rev-vdW-DF2": {"on_each_member's_sign": {"agree": 3, "disagree": 0, "too_close_to_tell": 1}, "on_each_pair's_order": {"agree": 4, "disagree": 0, "too_close_to_tell": 2}, "mean_difference": -0.242, "mean_absolute_difference_as_percent_of_the_mean_size": 23.6, "mean_absolute_difference_in_changes_between_members_as_percent_of_their_mean_size": 4.2}, "optB88-vdW against rev-vdW-DF2": {"on_each_member's_sign": {"agree": 3, "disagree": 0, "too_close_to_tell": 1}, "on_each_pair's_order": {"agree": 4, "disagree": 0, "too_close_to_tell": 2}, "mean_difference": 0.03, "mean_absolute_difference_as_percent_of_the_mean_size": 2.9, "mean_absolute_difference_in_changes_between_members_as_percent_of_their_mean_size": 4.1}, "BEEF-vdW against rev-vdW-DF2": {"on_each_member's_sign": {"agree": 3, "disagree": 0, "too_close_to_tell": 1}, "on_each_pair's_order": {"agree": 4, "disagree": 0, "too_close_to_tell": 2}, "mean_difference": 0.12, "mean_absolute_difference_as_percent_of_the_mean_size": 11.7, "mean_absolute_difference_in_changes_between_members_as_percent_of_their_mean_size": 1.8}}}]}